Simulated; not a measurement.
{"property": "nucleation of a metal on a surface: a small cluster, flat against heaped", "metal": "Cu", "atoms": 6, "substrate": "α-cristobalite SiO₂(101) with 4.9 Si–H per nm²", "series": ["Cu clusters on α-cristobalite SiO₂(101) with 4.9 Si–H per nm², by the number of atoms", "Clusters of 6 atoms on α-cristobalite SiO₂(101) with 4.9 Si–H per nm², by the metal", "Clusters of 6 Cu atoms, by the substrate"], "slab": "The slab was cut from the bulk crystal, with two sheets of tetrahedra. Its lowest layers are held at the bulk's places, and their cut bonds are capped with H. Its top was annealed with the learned potential PET-MAD-S 1.6, and r²SCAN+rVV10 then chose among several forms. Its cell has 104 atoms.", "method": "Plane-wave PAW DFT, with a dipole correction, a 2×2 k-mesh and 0.03 eV of Gaussian smearing, from which the energies are extrapolated to none. r²SCAN+rVV10 (cutoff 570 eV) chose the structures. PBEsol (510 eV) and rev-vdW-DF2 (510 eV) relaxed those again wherever they give a value, with no wider search. All are on r²SCAN+rVV10's lattice. HSE06+D3(BJ) (510 eV) gives single points on r²SCAN+rVV10's structures. In the DFT code each final energy had a search for lower electronic states with collinear spins, which doesn't try every magnetic order. There is no spin–orbit, zero-point or thermal term, and no vibrations were calculated. The free atom is in each method's lowest state, which needn't be the real atom's.", "search": "The learned potentials PET-MAD-S v1.6.0 and PET-OMat-S v1.0.0 (with D3) and a third one relaxed 550 random, grown and altered starts, and any that split or came within 4.3 Å of its periodic image was dropped. r²SCAN+rVV10 at 450 eV on a 1×1 k-mesh shifted off Γ began to relax 26 of their low structures, and went on with 7, of which 5 had the full settings. A potential also chose some of the relaxations' steps, but every structure here ends on DFT's own forces (at most 0.06 eV/Å, or 0.08 in the other relaxed methods).", "definitions": "A cluster is heaped if an atom sits on top of others, or stands over 1.2 Å above one and clearly further from the slab, so an upright one counts. Any other is called flat, and can be tilted, puckered or even three-dimensional. Either may be a saddle. One under which a bond of the slab has parted counts apart, as reacted. Reactions, alloying and defects weren't searched for. But for their difference, the energies are of the lower of flat and heaped, and a positive binding is a gain.", "known_errors": "This method missed our own marks against measurements. In r²SCAN+rVV10, dimers' binding on metals had a median error of 47% (0.09 eV; always guessing the measured median gives 34%), too strong in 6 of 14, with the right sign in 10 of 11 changes over 0.1 eV. Lone atoms' binding, nearly all on metals, had a median error of 26% (0.53 eV; always guessing the measured median gives 15%), too strong in 21 of 26, with the right sign in 48 of 62 changes over 0.1 eV. Whether the flat cluster of six is the lower gave the observed wetting in 50 of 59 pairs, and wrongly said 'wets' in 9 and 'does not wet' in 0, while guessing that metals alone are wetted gets 50. No nitride, silica or passivated face was among these. A search of twice the effort from another seed, on 25 random pairs of this sort, ended over 0.1 eV lower for 8 of 129 structures and as much higher for 1 (by at most 1.2 eV, or 11% of that one's binding against free atoms). It found 6 forms that the first hadn't, and missed 3. With a denser mesh (and a metal one layer thicker) or a wider sheet, the binding per atom of 12 clusters of four against free atoms moved by at most 0.09 eV (2%). Heaped less flat moved by at most 0.11 eV (10% of its mean size), but for one case whose new search missed the lowest heap, by 2.0 eV.", "doubts": ["Some of these results are doubtful; see the notes after them."], "note": "Its flat form's atoms differ in height by 1.2 Å, so that form isn't a level layer.", "energies_eV": {"heaped less flat, for the whole cluster (positive if flat is lower)": {"r²SCAN+rVV10": -1.02, "rev-vdW-DF2": -0.44, "HSE06+D3(BJ)": -0.36}, "binding per atom, against lone adatoms": {"r²SCAN+rVV10": 2.09, "PBEsol": 2.3, "rev-vdW-DF2": 1.9, "HSE06+D3(BJ)": 1.78}, "binding of the last atom, against a lone adatom": {"r²SCAN+rVV10": 3.06, "PBEsol": 3.32, "rev-vdW-DF2": 2.75}, "energy per atom over the bulk metal": {"r²SCAN+rVV10": 1.7, "PBEsol": 1.56, "rev-vdW-DF2": 1.53}, "binding per atom, against free atoms": {"r²SCAN+rVV10": 2.44, "PBEsol": 2.51, "rev-vdW-DF2": 2.07, "HSE06+D3(BJ)": 1.93}, "binding against two clusters, of 4 and 2 atoms": {"r²SCAN+rVV10": 2.84, "PBEsol": 2.76, "rev-vdW-DF2": 2.31, "HSE06+D3(BJ)": 2.43}, "binding against two clusters, of 3 and 3 atoms": {"r²SCAN+rVV10": 4.15, "PBEsol": 4.34, "rev-vdW-DF2": 3.58}}, "agreement_on_the_sign": {"heaped less flat, for the whole cluster (positive if flat is lower)": "all 3 methods agree", "binding per atom, against lone adatoms": "all 4 methods agree"}, "changes_of_form": ["In PBEsol the flat cluster became heaped."], "reacted_over_the_lowest_intact_in_r²SCAN+rVV10_eV": -0.74, "structures_in_r²SCAN+rVV10": {"surface_cell_ang": [[12.86, 0.0], [-2.05, 12.69]], "flat": {"shape": "planar", "raised_atoms": 0, "distances_between_neighbours_ang": [2.3, 2.3, 2.34, 2.34, 2.35, 2.35, 2.35, 2.36, 2.4], "each_atom's_nearest_in_the_slab_ang": ["H 3.05", "O 3.05, H 3.43", "H 1.78, Si 2.72, O 2.83", "H 1.77", "H 3.07", "H 1.65, Si 2.63"], "heights_over_the_clean_slab's_highest_atom_but_H_ang": [2.65, 2.83, 2.0, 1.97, 2.61, 1.65], "largest_move_of_a_slab_atom_but_H_ang": 0.18, "bader_charge_e": 0.05, "atoms'_Hirshfeld_moments_muB": [0.0, 0.0, 0.0, 0.0, 0.0, 0.0], "moment_of_the_cell_muB": 0.0, "highest_filled_and_lowest_empty_level_on_the_mesh_from_the_vacuum_eV": [-4.62, -2.61], "binding_within_the_cluster_lifted_off_and_frozen_eV": 12.32, "binding_of_that_frozen_cluster_to_the_slab_eV": 1.31, "distance_to_its_periodic_image_ang": 8.7, "atoms_from_its_middle_ang": ["Cu -2.61 0.41 0.36", "Cu -0.76 -0.94 0.54", "Cu -0.53 1.25 -0.29", "Cu 1.33 -0.27 -0.31", "Cu 0.93 -2.48 0.33", "Cu 1.65 2.04 -0.63"], "nearest_slab_atoms_ang": ["H 2.60 3.37 -0.85", "H 2.70 -0.63 -1.37", "H -1.20 2.48 -1.37", "Si 2.65 3.78 -2.32", "Si -1.25 2.00 -2.80", "O -0.35 0.68 -3.06", "Si 2.51 -1.15 -2.77", "O -1.48 -1.64 -2.33", "O 2.83 2.59 -3.39", "O 1.00 -1.53 -3.20", "O 1.32 4.60 -2.71"]}, "heaped": {"shape": "three-dimensional", "raised_atoms": 2, "distances_between_neighbours_ang": [2.3, 2.33, 2.34, 2.35, 2.36, 2.4, 2.4, 2.41, 2.42, 2.43, 2.44, 2.45], "each_atom's_nearest_in_the_slab_ang": ["H 1.55, Si 2.24", "H 3.52", "H 1.75, O 2.40, Si 2.55", "H 3.49", "H 1.58, Si 2.28", "H 1.84, O 2.23, Si 2.53"], "heights_over_the_clean_slab's_highest_atom_but_H_ang": [1.66, 3.67, 1.65, 3.39, 1.87, 1.14], "largest_move_of_a_slab_atom_but_H_ang": 0.24, "bader_charge_e": 0.06, "atoms'_Hirshfeld_moments_muB": [0.0, 0.0, 0.0, 0.0, 0.0, 0.0], "moment_of_the_cell_muB": 0.0, "highest_filled_and_lowest_empty_level_on_the_mesh_from_the_vacuum_eV": [-4.56, -2.54], "binding_within_the_cluster_lifted_off_and_frozen_eV": 12.27, "binding_of_that_frozen_cluster_to_the_slab_eV": 2.37, "distance_to_its_periodic_image_ang": 8.8, "atoms_from_its_middle_ang": ["Cu -0.06 -1.10 -0.57", "Cu 0.98 -0.22 1.44", "Cu 2.16 -0.19 -0.58", "Cu -1.33 -0.01 1.16", "Cu 0.17 1.19 -0.36", "Cu -1.92 0.34 -1.09"], "nearest_slab_atoms_ang": ["H -0.18 -2.61 -0.86", "H 0.15 2.76 -0.47", "H 3.72 -0.92 -0.90", "H -3.41 1.35 -1.40", "O -2.72 -0.36 -3.05", "Si 0.12 -2.15 -2.54", "Si 0.25 2.62 -2.13", "O 2.77 0.49 -2.80", "Si -3.61 0.98 -2.86", "Si 4.01 -0.43 -2.32", "O 0.46 1.58 -3.39", "O 0.75 -1.08 -3.62", "O -1.34 -2.57 -3.16", "Si 1.45 0.37 -3.75", "Si -2.82 -1.97 -3.31", "O 1.52 3.64 -2.20"]}, "reacted": {"shape": "three-dimensional", "distances_between_neighbours_ang": [2.27, 2.31, 2.32, 2.34, 2.39, 2.41, 2.43, 2.43, 2.44, 2.45, 2.45, 2.45], "each_atom's_nearest_in_the_slab_ang": ["O 2.10", "H 1.67", "H 1.64, Si 2.69, O 3.08", "Si 2.21", "H 1.76, O 2.45, Si 2.59", "H 1.66"], "heights_over_the_clean_slab's_highest_atom_but_H_ang": [1.39, 3.55, 2.06, 1.68, 1.79, 3.77], "slab_bonds_parted": {"H–Si": 1}, "largest_move_of_a_slab_atom_but_H_ang": 0.19, "bader_charge_e": 0.48, "atoms'_Hirshfeld_moments_muB": [0.0, 0.0, 0.0, 0.0, 0.0, 0.0], "moment_of_the_cell_muB": 0.0, "highest_filled_and_lowest_empty_level_on_the_mesh_from_the_vacuum_eV": [-4.72, -2.78], "distance_to_its_periodic_image_ang": 8.7, "atoms_from_its_middle_ang": ["Cu -2.00 0.13 -0.98", "Cu -1.26 -0.19 1.18", "Cu 0.05 1.25 -0.32", "Cu 0.06 -1.06 -0.69", "Cu 2.17 0.09 -0.58", "Cu 0.99 -0.22 1.40"], "nearest_slab_atoms_ang": ["H -0.05 2.79 -0.87", "H -0.24 -0.70 2.40", "H 3.72 -0.64 -1.00", "O -2.83 -0.14 -2.90", "Si 0.07 -1.96 -2.71", "O 2.68 0.70 -2.90", "H -3.77 1.75 -1.55", "Si 3.96 -0.19 -2.43", "Si 0.21 2.99 -2.36", "Si -3.72 1.24 -2.94", "O 0.34 1.71 -3.35", "Si -2.89 -1.71 -3.41", "O 0.70 -0.88 -3.83", "O -1.41 -2.31 -3.40", "O 0.96 -3.32 -3.00"]}}, "states_in_HSE06+D3(BJ)": {"flat": {"moment_of_the_cell_muB": 0.0, "highest_filled_and_lowest_empty_level_on_the_mesh_from_the_vacuum_eV": [-5.04, -2.25]}, "heaped": {"moment_of_the_cell_muB": 0.0, "highest_filled_and_lowest_empty_level_on_the_mesh_from_the_vacuum_eV": [-4.68, -2.19]}, "clean slab": {"band_edges_from_the_vacuum_on_a_2x2_mesh_through_Gamma_eV": [-8.93, -0.38]}, "D3's_part_of_heaped_less_flat_which_can_jump_with_coordination_eV": -0.04}, "lone_adatom": {"binding_against_the_free_atom_eV": {"r²SCAN+rVV10": 0.35, "PBEsol": 0.22, "rev-vdW-DF2": 0.17, "HSE06+D3(BJ)": 0.15}, "in_r²SCAN+rVV10": {"each_atom's_nearest_in_the_slab_ang": ["O 2.19"], "heights_over_the_clean_slab's_highest_atom_but_H_ang": [1.65], "largest_move_of_a_slab_atom_but_H_ang": 0.11, "bader_charge_e": 0.03, "atoms'_Hirshfeld_moments_muB": [0.8], "moment_of_the_cell_muB": 1.0, "highest_filled_and_lowest_empty_level_on_the_mesh_from_the_vacuum_eV": [-4.33, -2.8]}}, "free_atom's_unpaired_electrons": {"r²SCAN+rVV10": 1.0, "PBEsol": 1.0, "rev-vdW-DF2": 1.0, "HSE06+D3(BJ)": 1.0}, "bulk_metal_cohesive_energy_eV": {"r²SCAN+rVV10": 4.14, "PBEsol": 4.08, "rev-vdW-DF2": 3.6}, "clean_slab_in_r²SCAN+rVV10": {"band_edges_from_the_vacuum_on_a_2x2_mesh_through_Gamma_eV": [-8.14, -0.75]}, "other_runs": "Those of the lone adatom, the clean slab and the other references are in this pair's record of two atoms, and each smaller cluster's in its own.", "notes_on_the_results": {"doubts": ["With 3, 4, 5 and 6 Cu a reacted structure lies lower in r²SCAN+rVV10, so the intact ones that the energies use are only metastable.", "The program questioned the state or energy of the flat cluster of 5 in r²SCAN+rVV10 (unconfirmed_state), the flat cluster of 5 in PBEsol (unconfirmed_state) and the flat cluster of 5 in rev-vdW-DF2 (unconfirmed_state)."]}, "run_times": ["relaxations with a learned potential, and not DFT, 5 runs (110 atoms): 1 to 27 s each on one shared H100.", "search for a cluster's structures on the learned potential PET-MAD-S v1.6.0 (110 atoms): 725 s on 8 vCPUs (AMD EPYC).", "search for a cluster's structures on the learned potential PET-OMat-S v1.0.0 (110 atoms): 875 s on 8 vCPUs (AMD EPYC).", "r²SCAN+rVV10 points of a first look at a cluster, in the DFT code, 13 runs (110 atoms): 88 to 268 s each on 8 vCPUs (AMD EPYC, AMD EPYC 9755, Intel Xeon).", "r²SCAN+rVV10 points of a first look at a cluster (first steps chosen on PET-MAD-S v1.6.0, corrected to them), in the DFT code, 5 runs (110 atoms): 125 to 283 s each on 8 vCPUs (AMD EPYC, AMD EPYC 9755, Intel Xeon).", "r²SCAN+rVV10 points of a first look at a cluster (first steps chosen on PET-OMat-S v1.0.0, corrected to them), in the DFT code, 8 runs (110 atoms): 126 to 485 s each on 8 vCPUs (AMD EPYC, AMD EPYC 9755, Intel Xeon).", "r²SCAN+rVV10 points that relax a cluster, in the DFT code, 3 runs (110 atoms): 159 to 344 s each on 8 vCPUs (AMD EPYC 9755, Intel Xeon).", "r²SCAN+rVV10 points that relax a cluster (first steps chosen on PET-MAD-S v1.6.0, corrected to them), in the DFT code, 3 runs (110 atoms): 34 to 422 s each on 8 vCPUs (AMD EPYC, AMD EPYC 9755).", "r²SCAN+rVV10 points that relax a cluster (first steps chosen on PET-OMat-S v1.0.0, corrected to them), in the DFT code (110 atoms): 83 s on 8 vCPUs (AMD EPYC).", "r²SCAN+rVV10 points that relax a cluster, with the search for lower states, in the DFT code, 2 runs (110 atoms): 555 to 605 s each on 16 vCPUs (AMD EPYC, Intel Xeon 6975P-C).", "r²SCAN+rVV10 points that relax a cluster, with the search for lower states (first steps chosen on PET-MAD-S v1.6.0, corrected to them), in the DFT code, 2 runs (110 atoms): 416 to 521 s each on 16 vCPUs (AMD EPYC 9755).", "r²SCAN+rVV10 points that relax a cluster, with the search for lower states (first steps chosen on PET-OMat-S v1.0.0, corrected to them), in the DFT code (110 atoms): 326 s on 16 vCPUs (Intel Xeon).", "PBEsol points that relax a cluster, with the search for lower states, in the DFT code (110 atoms): 548 s on 16 vCPUs (Intel Xeon).", "rev-vdW-DF2 points that relax a cluster, with the search for lower states, in the DFT code (110 atoms): 361 s on 16 vCPUs (AMD EPYC 9755).", "HSE06+D3(BJ) single point of a cluster on its slab, with the search for lower states, in the DFT code, 2 runs (110 atoms): 53 to 55 s each on one H100.", "r²SCAN+rVV10 single points of a cluster lifted off its slab, with the search for lower states, in the DFT code, 2 runs (6 atoms): 105 to 602 s each on 8 vCPUs (AMD EPYC, Intel Xeon).", "PBEsol points that relax a cluster, with the search for lower states (first steps chosen on PET-MAD-S v1.6.0, corrected to them), in the DFT code (110 atoms): 183 s on 16 vCPUs (AMD EPYC 9755).", "rev-vdW-DF2 points that relax a cluster, with the search for lower states (first steps chosen on PET-MAD-S v1.6.0, corrected to them), in the DFT code (110 atoms): 413 s on 16 vCPUs (Intel Xeon)."]}